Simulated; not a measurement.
{"series": "added HF, on bare bixbyite Y₂O₃(111)", "what_changes": "the coverage", "about": "These values are gathered from the members' own records, and the series may have further members that aren't given here. A pair of members is compared in the methods that have both. The methods disagree on it if two put it in opposite orders, each by more than any stated margin, and it's otherwise too close to tell if one is within that margin. Signs are counted likewise. A percentage is null where the mean size is within the margin. Agreement between methods doesn't show that they're right.", "quantities": [{"quantity": "the mean energy of HF(g) → HF(surface, split or whole), in eV", "methods_and_checks": ["r²SCAN+rVV10, on the lowest structures that a search on learned potentials and DFT's relaxations found. A mean or a change counts from the starting surface. RPBE, rev-vdW-DF2 and HSE06 are single points on the r²SCAN+rVV10 structures and lattice, and of those only rev-vdW-DF2 has dispersion. The cell keeps the untreated lattice, so a modified layer can be strained. Energies have no zero-point, thermal or spin–orbit terms, and none is a barrier. These values haven't been checked against measurements."], "members": [{"member": "0.5 per nm², or 1 for each (1×1) cell of the unreconstructed face", "note": "The added atoms lie on the surface, and break none of its back bonds. Still whole: 0 of the 1 HF.", "r²SCAN+rVV10": -3.07, "RPBE": -2.46, "rev-vdW-DF2": -2.82, "HSE06": -2.79}, {"member": "1.5 per nm², or 3 for each (1×1) cell of the unreconstructed face", "note": "The added atoms lie on the surface, and break none of its back bonds. Still whole: 0 of the 3 HF.", "r²SCAN+rVV10": -2.98, "RPBE": -2.41, "rev-vdW-DF2": -2.74, "HSE06": -2.71}, {"member": "3.1 per nm², or 6 for each (1×1) cell of the unreconstructed face", "note": "Back bonds broken in the cell: 0. Added atoms that lie beneath a neighbour, other than H on N, O or a halogen: 2. Still whole: 0 of the 6 HF.", "r²SCAN+rVV10": -2.68, "RPBE": -1.99, "rev-vdW-DF2": -2.41, "HSE06": -2.38}, {"member": "4.6 per nm², or 9 for each (1×1) cell of the unreconstructed face", "note": "Back bonds broken in the cell: 1. Added atoms that lie beneath a neighbour, other than H on N, O or a halogen: 1. Still whole: 0 of the 9 HF. New bonds among the surface's own atoms: 2 Y–O.", "r²SCAN+rVV10": -2.58, "RPBE": -1.86, "rev-vdW-DF2": -2.31, "HSE06": -2.26}, {"member": "6.2 per nm², or 12 for each (1×1) cell of the unreconstructed face", "note": "Back bonds broken in the cell: 3. Added atoms that lie beneath a neighbour, other than H on N, O or a halogen: 3. Still whole: 0 of the 12 HF. New bonds among the surface's own atoms: 2 Y–O. Formed, and still on the surface: 1 H₂O (1 bonded to an atom of the surface).", "r²SCAN+rVV10": -2.41, "RPBE": -1.69, "rev-vdW-DF2": -2.15, "HSE06": -2.1}, {"member": "9.3 per nm², or 18 for each (1×1) cell of the unreconstructed face", "note": "Back bonds broken in the cell: 13. Added atoms that lie beneath a neighbour, other than H on N, O or a halogen: 6. Still whole: 0 of the 18 HF. Formed, and still on the surface: 4 H₂O (3 bonded to an atom of the surface).", "r²SCAN+rVV10": -2.11, "RPBE": -1.44, "rev-vdW-DF2": -1.87, "HSE06": -1.82}], "agreement": {"margin": 0.03, "all methods": {"on_each_member's_sign": {"agree": 6, "disagree": 0}, "on_each_pair's_order": {"agree": 15, "disagree": 0}}, "RPBE against r²SCAN+rVV10": {"on_each_member's_sign": {"agree": 6, "disagree": 0}, "on_each_pair's_order": {"agree": 15, "disagree": 0}, "mean_difference": 0.663, "mean_absolute_difference_as_percent_of_the_mean_size": 25.1, "mean_absolute_difference_in_changes_between_members_as_percent_of_their_mean_size": 16.6}, "rev-vdW-DF2 against r²SCAN+rVV10": {"on_each_member's_sign": {"agree": 6, "disagree": 0}, "on_each_pair's_order": {"agree": 15, "disagree": 0}, "mean_difference": 0.255, "mean_absolute_difference_as_percent_of_the_mean_size": 9.7, "mean_absolute_difference_in_changes_between_members_as_percent_of_their_mean_size": 3.8}, "HSE06 against r²SCAN+rVV10": {"on_each_member's_sign": {"agree": 6, "disagree": 0}, "on_each_pair's_order": {"agree": 15, "disagree": 0}, "mean_difference": 0.295, "mean_absolute_difference_as_percent_of_the_mean_size": 11.2, "mean_absolute_difference_in_changes_between_members_as_percent_of_their_mean_size": 5.3}}}, {"quantity": "the rise of the vacuum level over the slab's inside, in eV", "methods_and_checks": [{"for": ["0.5 per nm², or 1 for each (1×1) cell of the unreconstructed face", "1.5 per nm², or 3 for each (1×1) cell of the unreconstructed face"], "about": "r²SCAN+rVV10, on the lowest structures that a search on learned potentials and DFT's relaxations found. A mean or a change counts from the starting surface. RPBE, rev-vdW-DF2 and HSE06 are single points on the r²SCAN+rVV10 structures and lattice, and of those only rev-vdW-DF2 has dispersion. The cell keeps the untreated lattice, so a modified layer can be strained. Energies have no zero-point, thermal or spin–orbit terms, and none is a barrier. These values haven't been checked against measurements."}, {"for": ["3.1 per nm², or 6 for each (1×1) cell of the unreconstructed face", "4.6 per nm², or 9 for each (1×1) cell of the unreconstructed face", "6.2 per nm², or 12 for each (1×1) cell of the unreconstructed face", "9.3 per nm², or 18 for each (1×1) cell of the unreconstructed face"], "about": "r²SCAN+rVV10, on the lowest structures that a search on learned potentials and DFT's relaxations found. A mean or a change counts from the starting surface. RPBE, rev-vdW-DF2 and HSE06 are single points on the r²SCAN+rVV10 structures and lattice, and of those only rev-vdW-DF2 has dispersion. The cell keeps the untreated lattice, so a modified layer can be strained. Energies have no zero-point, thermal or spin–orbit terms, and none is a barrier. These values haven't been checked against measurements. A rebuilt layer's shift of levels depends on the structure that its search ended in, which all the methods share. In 76 such layers a second search moved it by a mean 22% (0.24 eV) in r²SCAN+rVV10, and by up to 2 eV, with a change of sign. It moved 78 plain overlayers' shifts by a mean 4%, and seven of those by 0.05 to 0.5 eV."}], "members": [{"member": "0.5 per nm², or 1 for each (1×1) cell of the unreconstructed face", "r²SCAN+rVV10": -0.15, "RPBE": -0.13, "rev-vdW-DF2": -0.15, "HSE06": -0.15}, {"member": "1.5 per nm², or 3 for each (1×1) cell of the unreconstructed face", "r²SCAN+rVV10": -0.34, "RPBE": -0.3, "rev-vdW-DF2": -0.34, "HSE06": -0.33}, {"member": "3.1 per nm², or 6 for each (1×1) cell of the unreconstructed face", "r²SCAN+rVV10": -0.76, "RPBE": -0.69, "rev-vdW-DF2": -0.76, "HSE06": -0.77}, {"member": "4.6 per nm², or 9 for each (1×1) cell of the unreconstructed face", "r²SCAN+rVV10": -1.37, "RPBE": -1.25, "rev-vdW-DF2": -1.35, "HSE06": -1.4}, {"member": "6.2 per nm², or 12 for each (1×1) cell of the unreconstructed face", "r²SCAN+rVV10": -1.18, "RPBE": -1.06, "rev-vdW-DF2": -1.17, "HSE06": -1.21}, {"member": "9.3 per nm², or 18 for each (1×1) cell of the unreconstructed face", "r²SCAN+rVV10": -0.3, "RPBE": -0.22, "rev-vdW-DF2": -0.33, "HSE06": -0.28}], "agreement": {"margin": 0.03, "all methods": {"on_each_member's_sign": {"agree": 6, "disagree": 0}, "on_each_pair's_order": {"agree": 14, "disagree": 0, "too_close_to_tell": 1}}, "RPBE against r²SCAN+rVV10": {"on_each_member's_sign": {"agree": 6, "disagree": 0}, "on_each_pair's_order": {"agree": 15, "disagree": 0}, "mean_difference": 0.075, "mean_absolute_difference_as_percent_of_the_mean_size": 11.0, "mean_absolute_difference_in_changes_between_members_as_percent_of_their_mean_size": 8.2}, "rev-vdW-DF2 against r²SCAN+rVV10": {"on_each_member's_sign": {"agree": 6, "disagree": 0}, "on_each_pair's_order": {"agree": 14, "disagree": 0, "too_close_to_tell": 1}, "mean_difference": 0.0, "mean_absolute_difference_as_percent_of_the_mean_size": 1.5, "mean_absolute_difference_in_changes_between_members_as_percent_of_their_mean_size": 3.1}, "HSE06 against r²SCAN+rVV10": {"on_each_member's_sign": {"agree": 6, "disagree": 0}, "on_each_pair's_order": {"agree": 15, "disagree": 0}, "mean_difference": -0.00667, "mean_absolute_difference_as_percent_of_the_mean_size": 2.4, "mean_absolute_difference_in_changes_between_members_as_percent_of_their_mean_size": 4.1}}}, {"quantity": "the energy to take off H₂O(g), in eV", "methods_and_checks": ["r²SCAN+rVV10. Each value is one local removal from the lowest structure that a search found, with ligands from within 5 Å. What stays behind was only relaxed, so a value is an upper bound, and can jump by several eV between members with the atom that was within reach and how well its hole heals. All the methods share those structures, so their agreement doesn't make such a jump a trend in etching. None has been checked against a measurement. RPBE, rev-vdW-DF2 and HSE06 are single points on the r²SCAN+rVV10 structures and lattice, and of those only rev-vdW-DF2 has dispersion. The cell keeps the untreated lattice, so a modified layer can be strained. Energies have no zero-point, thermal or spin–orbit terms, and none is a barrier."], "members": [{"member": "1.5 per nm², or 3 for each (1×1) cell of the unreconstructed face", "note": "Bonds cut: 3 Y–O and 1 O–H. It had 1 of its 2 ligands, and took 1 from other atoms.", "r²SCAN+rVV10": 3.38, "RPBE": 2.62, "rev-vdW-DF2": 3.11, "HSE06": 3.09}, {"member": "3.1 per nm², or 6 for each (1×1) cell of the unreconstructed face", "note": "Bonds cut: 3 Y–O and 1 O–H. It had 1 of its 2 ligands, and took 1 from other atoms.", "r²SCAN+rVV10": 1.75, "RPBE": 0.84, "rev-vdW-DF2": 1.47, "HSE06": 1.35}, {"member": "4.6 per nm², or 9 for each (1×1) cell of the unreconstructed face", "note": "Bonds cut: 4 Y–O and 2 O–H. It had none of its 2 ligands, and took 2 from other atoms.", "r²SCAN+rVV10": 1.87, "RPBE": 1.14, "rev-vdW-DF2": 1.65, "HSE06": 1.53}, {"member": "6.2 per nm², or 12 for each (1×1) cell of the unreconstructed face", "note": "Bonds cut: 1 Y–O. It had 2 of its 2 ligands already.", "r²SCAN+rVV10": 0.83, "RPBE": 0.37, "rev-vdW-DF2": 0.73, "HSE06": 0.63}, {"member": "9.3 per nm², or 18 for each (1×1) cell of the unreconstructed face", "note": "Bonds cut: none. It had 2 of its 2 ligands already.", "r²SCAN+rVV10": 0.84, "RPBE": 0.57, "rev-vdW-DF2": 0.8, "HSE06": 0.73}], "agreement": {"margin": 0.03, "all methods": {"on_each_member's_sign": {"agree": 5, "disagree": 0}, "on_each_pair's_order": {"agree": 9, "disagree": 0, "too_close_to_tell": 1}}, "RPBE against r²SCAN+rVV10": {"on_each_member's_sign": {"agree": 5, "disagree": 0}, "on_each_pair's_order": {"agree": 9, "disagree": 0, "too_close_to_tell": 1}, "mean_difference": -0.626, "mean_absolute_difference_as_percent_of_the_mean_size": 36.1, "mean_absolute_difference_in_changes_between_members_as_percent_of_their_mean_size": 25.8}, "rev-vdW-DF2 against r²SCAN+rVV10": {"on_each_member's_sign": {"agree": 5, "disagree": 0}, "on_each_pair's_order": {"agree": 9, "disagree": 0, "too_close_to_tell": 1}, "mean_difference": -0.182, "mean_absolute_difference_as_percent_of_the_mean_size": 10.5, "mean_absolute_difference_in_changes_between_members_as_percent_of_their_mean_size": 10.6}, "HSE06 against r²SCAN+rVV10": {"on_each_member's_sign": {"agree": 5, "disagree": 0}, "on_each_pair's_order": {"agree": 9, "disagree": 0, "too_close_to_tell": 1}, "mean_difference": -0.268, "mean_absolute_difference_as_percent_of_the_mean_size": 15.5, "mean_absolute_difference_in_changes_between_members_as_percent_of_their_mean_size": 11.7}}}, {"quantity": "the energy to take off YF₃(g), in eV", "methods_and_checks": ["r²SCAN+rVV10. Each value is one local removal from the lowest structure that a search found, with ligands from within 5 Å. What stays behind was only relaxed, so a value is an upper bound, and can jump by several eV between members with the atom that was within reach and how well its hole heals. All the methods share those structures, so their agreement doesn't make such a jump a trend in etching. None has been checked against a measurement. RPBE, rev-vdW-DF2 and HSE06 are single points on the r²SCAN+rVV10 structures and lattice, and of those only rev-vdW-DF2 has dispersion. The cell keeps the untreated lattice, so a modified layer can be strained. Energies have no zero-point, thermal or spin–orbit terms, and none is a barrier."], "members": [{"member": "3.1 per nm², or 6 for each (1×1) cell of the unreconstructed face", "note": "Bonds cut: 5 Y–O and 9 Y–F. It had 1 of its 3 ligands, and took 2 from other atoms.", "r²SCAN+rVV10": 7.41, "RPBE": 4.4, "rev-vdW-DF2": 6.49, "HSE06": 6.0}, {"member": "4.6 per nm², or 9 for each (1×1) cell of the unreconstructed face", "note": "Bonds cut: 5 Y–O and 9 Y–F. It had 1 of its 3 ligands, and took 2 from other atoms.", "r²SCAN+rVV10": 7.4, "RPBE": 4.5, "rev-vdW-DF2": 6.52, "HSE06": 5.99}, {"member": "6.2 per nm², or 12 for each (1×1) cell of the unreconstructed face", "note": "Bonds cut: 6 Y–O and 6 Y–F. It had 1 of its 3 ligands, and took 2 from other atoms.", "r²SCAN+rVV10": 7.04, "RPBE": 4.04, "rev-vdW-DF2": 6.16, "HSE06": 5.73}, {"member": "9.3 per nm², or 18 for each (1×1) cell of the unreconstructed face", "note": "Bonds cut: 5 Y–O and 5 Y–F. It had 2 of its 3 ligands, and took 1 from other atoms.", "r²SCAN+rVV10": 5.51, "RPBE": 2.34, "rev-vdW-DF2": 4.67, "HSE06": 4.1}], "agreement": {"margin": 0.03, "all methods": {"on_each_member's_sign": {"agree": 4, "disagree": 0}, "on_each_pair's_order": {"agree": 5, "disagree": 0, "too_close_to_tell": 1}}, "RPBE against r²SCAN+rVV10": {"on_each_member's_sign": {"agree": 4, "disagree": 0}, "on_each_pair's_order": {"agree": 5, "disagree": 0, "too_close_to_tell": 1}, "mean_difference": -3.02, "mean_absolute_difference_as_percent_of_the_mean_size": 44.2, "mean_absolute_difference_in_changes_between_members_as_percent_of_their_mean_size": 13.5}, "rev-vdW-DF2 against r²SCAN+rVV10": {"on_each_member's_sign": {"agree": 4, "disagree": 0}, "on_each_pair's_order": {"agree": 5, "disagree": 0, "too_close_to_tell": 1}, "mean_difference": -0.88, "mean_absolute_difference_as_percent_of_the_mean_size": 12.9, "mean_absolute_difference_in_changes_between_members_as_percent_of_their_mean_size": 4.0}, "HSE06 against r²SCAN+rVV10": {"on_each_member's_sign": {"agree": 4, "disagree": 0}, "on_each_pair's_order": {"agree": 5, "disagree": 0, "too_close_to_tell": 1}, "mean_difference": -1.39, "mean_absolute_difference_as_percent_of_the_mean_size": 20.2, "mean_absolute_difference_in_changes_between_members_as_percent_of_their_mean_size": 5.0}}}]}